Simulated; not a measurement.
{"material": "amorphous Al₅₉Sc₂₀Si₁₆Sr₅ oxide", "family": "silicate, aluminate and oxynitride glasses", "design": {"Al": 59, "Mg": 0, "Sr": 5, "La": 0, "Y": 0, "Sc": 20, "Ta": 0, "Ti": 0, "nitrogen": 0}, "nominal_atomic_percent": {"Al": 23.09, "Sc": 7.83, "Si": 6.26, "Sr": 1.96, "O": 60.86}, "method": "One small cell of this glass, which a learned potential quenched from the melt. r²SCAN in the DFT code relaxed the atoms without spin, in a cell whose volume the potential had set, and HSE06 was run on the result. A gap lies between a cell's highest filled and lowest empty levels at Γ, so tail and defect states count. The formation energy is from the elements' crystals and O₂ and N₂ molecules, with no correction. The quench is many orders of magnitude faster than any real melt's, and the glass has no hydrogen or pores, so a deposited film may be denser or lighter. This composition may crystallise or unmix when it is really melted.", "check_against_measurements": "None of these values has been checked against measurements.", "atoms_in_the_cell": {"Al": 18, "O": 48, "Sc": 6, "Si": 5, "Sr": 2}, "shows_crystalline_order": false, "formation_energy_ev_per_atom": -3.212, "r2scan_gap_ev": 4.132, "hse06_gap_ev": 5.308, "relaxation": {"converged": true, "steps": 5, "energy_change_ev": -0.08, "largest_force_left_ev_per_angstrom": 0.046}, "structure_from_the_learned_potential": {"cubic_cell_side_angstrom": 9.967, "positions_angstrom": {"Al": [[4.184, 1.979, 6.926], [8.719, 4.98, 3.384], [9.315, 6.837, 0.509], [6.869, 1.589, 8.98], [6.163, 8.262, 8.157], [5.204, 2.498, 1.623], [4.069, 6.97, 3.718], [4.374, 8.846, 5.64], [1.081, 6.145, 2.505], [2.963, 4.032, 2.497], [3.956, 6.065, 6.623], [9.808, 0.337, 5.605], [7.514, 2.13, 3.975], [5.331, 4.374, 9.118], [1.506, 9.581, 2.815], [7.2, 3.53, 6.885], [2.814, 1.446, 4.501], [5.787, 4.551, 4.208]], "O": [[4.667, 5.384, 0.467], [2.169, 5.811, 6.376], [8.716, 3.219, 3.073], [6.702, 3.288, 5.136], [5.944, 7.613, 9.748], [8.908, 8.544, 0.272], [6.19, 1.637, 2.918], [3.075, 7.861, 4.976], [9.147, 5.909, 9.012], [1.042, 8.355, 8.546], [6.01, 2.978, 0.072], [6.903, 9.858, 8.187], [8.415, 4.942, 6.506], [4.563, 7.581, 2.053], [7.146, 5.572, 3.772], [0.717, 3.333, 7.183], [1.253, 0.486, 4.597], [5.82, 2.451, 7.514], [1.938, 2.89, 3.557], [1.142, 6.879, 0.724], [9.141, 6.077, 2.051], [1.004, 7.902, 3.241], [9.665, 8.547, 5.985], [3.357, 7.5, 9.584], [0.534, 2.388, 9.659], [8.245, 2.57, 8.071], [3.199, 0.367, 3.081], [3.384, 2.882, 1.143], [4.146, 4.841, 7.874], [8.027, 1.067, 0.339], [7.637, 7.392, 7.516], [4.728, 5.744, 5.014], [8.345, 0.905, 4.879], [4.819, 7.769, 7.027], [1.274, 4.439, 1.656], [6.752, 4.913, 8.216], [9.914, 0.451, 2.084], [3.274, 1.655, 8.357], [5.409, 8.455, 4.274], [4.911, 0.742, 0.855], [7.436, 9.226, 2.313], [2.813, 5.789, 3.08], [2.016, 9.391, 0.92], [3.195, 2.846, 5.698], [4.783, 3.838, 2.927], [9.924, 0.799, 7.373], [0.303, 5.479, 4.24], [4.042, 0.569, 5.785]], "Sc": [[0.354, 2.636, 1.88], [3.084, 1.142, 0.198], [5.369, 9.694, 2.518], [1.165, 7.272, 5.239], [9.141, 8.937, 8.068], [1.551, 4.062, 5.498]], "Si": [[4.656, 6.997, 0.515], [1.886, 8.113, 9.879], [9.885, 2.283, 8.133], [8.529, 9.838, 1.284], [8.059, 5.819, 7.807]], "Sr": [[1.945, 4.63, 9.099], [7.759, 7.928, 4.328]]}}, "structure_relaxed_by_dft": {"cubic_cell_side_angstrom": 9.967, "positions_angstrom": {"Al": [[4.159, 1.971, 6.94], [8.725, 4.999, 3.387], [9.31, 6.846, 0.516], [6.86, 1.596, 9.004], [6.176, 8.279, 8.165], [5.198, 2.5, 1.627], [4.074, 6.973, 3.715], [4.369, 8.853, 5.633], [1.088, 6.146, 2.495], [2.964, 4.021, 2.495], [3.969, 6.064, 6.623], [9.817, 0.334, 5.598], [7.514, 2.125, 3.986], [5.322, 4.379, 9.135], [1.524, 9.59, 2.804], [7.177, 3.533, 6.896], [2.808, 1.441, 4.496], [5.794, 4.555, 4.206]], "O": [[4.668, 5.389, 0.48], [2.183, 5.795, 6.338], [8.727, 3.231, 3.084], [6.705, 3.294, 5.136], [5.933, 7.622, 9.745], [8.936, 8.564, 0.266], [6.2, 1.63, 2.914], [3.075, 7.857, 4.975], [9.112, 5.904, 9.031], [1.059, 8.34, 8.528], [6.008, 2.99, 0.084], [6.936, 9.862, 8.199], [8.402, 4.936, 6.527], [4.556, 7.586, 2.05], [7.146, 5.579, 3.765], [0.698, 3.311, 7.159], [1.267, 0.465, 4.604], [5.8, 2.451, 7.523], [1.929, 2.886, 3.554], [1.141, 6.865, 0.714], [9.151, 6.097, 2.062], [1.022, 7.901, 3.237], [9.671, 8.536, 5.974], [3.359, 7.5, 9.587], [0.516, 2.412, 9.642], [8.23, 2.572, 8.064], [3.21, 0.388, 3.057], [3.371, 2.874, 1.137], [4.134, 4.855, 7.889], [8.017, 1.083, 0.369], [7.644, 7.396, 7.529], [4.746, 5.753, 5.01], [8.362, 0.912, 4.879], [4.835, 7.784, 7.021], [1.26, 4.429, 1.656], [6.725, 4.92, 8.212], [9.922, 0.476, 2.088], [3.248, 1.66, 8.372], [5.399, 8.462, 4.262], [4.94, 0.736, 0.833], [7.464, 9.214, 2.319], [2.812, 5.781, 3.081], [2.021, 9.38, 0.907], [3.178, 2.842, 5.702], [4.781, 3.829, 2.938], [9.917, 0.788, 7.376], [0.31, 5.491, 4.244], [4.039, 0.571, 5.787]], "Sc": [[0.321, 2.661, 1.849], [3.106, 1.115, 0.205], [5.403, 9.688, 2.494], [1.177, 7.27, 5.216], [9.161, 8.927, 8.059], [1.556, 4.051, 5.497]], "Si": [[4.653, 6.996, 0.52], [1.885, 8.102, 9.881], [9.865, 2.278, 8.125], [8.544, 9.847, 1.289], [8.035, 5.816, 7.82]], "Sr": [[1.938, 4.56, 9.111], [7.734, 7.922, 4.356]]}}, "run_times": ["a learned potential's quench at 7 K/ps in LAMMPS, 4 melts to a run, 4 runs (401 atoms): 3,171 to 3,285 s each on 4 vCPUs (AMD EPYC).", "a learned potential's quench of 6 small cells in LAMMPS (79 atoms): 360 s on 4 vCPUs (AMD EPYC).", "r²SCAN relaxation, 6 runs (77 to 82 atoms): 17 to 77 s each on 16 vCPUs (AMD EPYC).", "r²SCAN single point, 6 runs (77 to 82 atoms): 6 to 11 s each on 16 vCPUs (AMD EPYC).", "HSE06 single point, 6 runs (77 to 82 atoms): 15 to 24 s each on 16 vCPUs (AMD EPYC, Intel Xeon)."]}